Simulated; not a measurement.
{"series": "Selective deposition: HfCl₄ [hafnium tetrachloride] on a layer of BuCCH [1-hexyne] on each surface", "what_changes": "the surface", "about": "These values are gathered from the members' own records, and the series may have further members that aren't given here. A pair of members is compared in the methods that have both. The methods disagree on it if two put it in opposite orders, each by more than any stated margin, and it's otherwise too close to tell if one is within that margin. Signs are counted likewise. A percentage is null where the mean size is within the margin. Agreement between methods doesn't show that they're right.", "quantities": [{"quantity": "the whole precursor's adsorption energy on the full layer, in eV", "methods_and_checks": ["Plane-wave PAW DFT on slabs in the DFT code. Learned potentials proposed the structures, r²SCAN+rVV10 converged them, and any other method is a single point on those. Energies have no zero-point terms. Each member has the fastest of its searched reactions, by transition-state theory at 250 °C and 10 Pa, so the sort can change along the series. A product can fall back until its by-product leaves, or until a further step uses it up, which is assumed to take a second. An H atom that splits off an arriving molecule on a metal is assumed not to return. The layer is one packing in a small periodic cell, on an ideal slab, and a missing molecule repeats in every cell. A real layer has a range of gaps, and boundaries and dirt, and can spread aside to make room. A co-reactant can also change it, as by hydrolysing a silane's remaining ligands. So these numbers don't say whether a real film grows. No barrier in a layer has been checked against a measurement. Forty cases on layers were searched again, from another seed and with twice the effort. In r²SCAN+rVV10, 76 bound states moved by 0.06 eV on average (5% of the binding), and three were lower by 0.2 to 0.9 eV. 126 reactions' tops moved by 0.15 eV (13% of their mean distance from the gas's level): 12 were lower by 0.2 to 1.3 eV, and 14 higher by 0.2 to 1.0. So the fastest rate at 250 °C moved over a hundredfold on 17 of 75 faces. Both searches share their potentials and their rules for sites, and can miss the same path. These are calculated steps on ideal slabs, and no forecast of whether or where a film grows, even where the methods agree. A rule that we built on such steps called 22 of 50 published cases of selective deposition rightly (44%), where always saying “no selectivity” gets 25."], "members": [{"member": "amorphous HfO₂ with 6.7 OH per nm²", "r²SCAN+rVV10": -0.47, "rev-vdW-DF2": -0.37, "optB88-vdW": -0.63, "HSE06-D3(BJ)": -0.52, "ωB97M-V": -0.51}, {"member": "bare Cu(111)", "r²SCAN+rVV10": -0.31, "rev-vdW-DF2": -0.28, "optB88-vdW": -0.43}, {"member": "bare W(110)", "r²SCAN+rVV10": -0.44, "rev-vdW-DF2": -0.37, "optB88-vdW": -0.56}]}, {"quantity": "the energy of the fastest reaction's top on the full layer, from the reactants, in eV", "methods_and_checks": ["Plane-wave PAW DFT on slabs in the DFT code. Learned potentials proposed the structures, r²SCAN+rVV10 converged them, and any other method is a single point on those. Energies have no zero-point terms. Each member has the fastest of its searched reactions, by transition-state theory at 250 °C and 10 Pa, so the sort can change along the series. A product can fall back until its by-product leaves, or until a further step uses it up, which is assumed to take a second. An H atom that splits off an arriving molecule on a metal is assumed not to return. The layer is one packing in a small periodic cell, on an ideal slab, and a missing molecule repeats in every cell. A real layer has a range of gaps, and boundaries and dirt, and can spread aside to make room. A co-reactant can also change it, as by hydrolysing a silane's remaining ligands. So these numbers don't say whether a real film grows. No barrier in a layer has been checked against a measurement. Forty cases on layers were searched again, from another seed and with twice the effort. In r²SCAN+rVV10, 76 bound states moved by 0.06 eV on average (5% of the binding), and three were lower by 0.2 to 0.9 eV. 126 reactions' tops moved by 0.15 eV (13% of their mean distance from the gas's level): 12 were lower by 0.2 to 1.3 eV, and 14 higher by 0.2 to 1.0. So the fastest rate at 250 °C moved over a hundredfold on 17 of 75 faces. Both searches share their potentials and their rules for sites, and can miss the same path. These are calculated steps on ideal slabs, and no forecast of whether or where a film grows, even where the methods agree. A rule that we built on such steps called 22 of 50 published cases of selective deposition rightly (44%), where always saying “no selectivity” gets 25."], "members": [{"member": "amorphous HfO₂ with 6.7 OH per nm²", "note": "O–H* + HfCl₄ → O–HfCl₃* + HCl. Somewhere on its path other bonds changed too, or an inhibitor was pushed up.", "r²SCAN+rVV10": -0.26, "rev-vdW-DF2": 0.1, "optB88-vdW": -0.21, "HSE06-D3(BJ)": -0.39, "ωB97M-V": -0.45}, {"member": "bare Cu(111)", "note": "No attack on the inhibitor was searched, since none of the usual sorts suits it and this precursor. The products of scission of its Hf–Cl bond didn't keep their bonds as DFT relaxed them."}, {"member": "bare W(110)", "note": "HfCl₄ → HfCl₃* + Cl*, where the product has changes beyond this equation (1 more Cl parted from the Hf). Its top is a constrained structure, and no saddle. Somewhere on its path inhibitors have moved across the face, with no barrier calculated for that. Somewhere on its path other bonds changed too, or an inhibitor was pushed up.", "r²SCAN+rVV10": 1.58, "rev-vdW-DF2": 1.86, "optB88-vdW": 1.6}]}, {"quantity": "the whole precursor's adsorption energy on the layer with one molecule missing, in eV", "methods_and_checks": ["Plane-wave PAW DFT on slabs in the DFT code. Learned potentials proposed the structures, r²SCAN+rVV10 converged them, and any other method is a single point on those. Energies have no zero-point terms. Each member has the fastest of its searched reactions, by transition-state theory at 250 °C and 10 Pa, so the sort can change along the series. A product can fall back until its by-product leaves, or until a further step uses it up, which is assumed to take a second. An H atom that splits off an arriving molecule on a metal is assumed not to return. The layer is one packing in a small periodic cell, on an ideal slab, and a missing molecule repeats in every cell. A real layer has a range of gaps, and boundaries and dirt, and can spread aside to make room. A co-reactant can also change it, as by hydrolysing a silane's remaining ligands. So these numbers don't say whether a real film grows. No barrier in a layer has been checked against a measurement. Forty cases on layers were searched again, from another seed and with twice the effort. In r²SCAN+rVV10, 76 bound states moved by 0.06 eV on average (5% of the binding), and three were lower by 0.2 to 0.9 eV. 126 reactions' tops moved by 0.15 eV (13% of their mean distance from the gas's level): 12 were lower by 0.2 to 1.3 eV, and 14 higher by 0.2 to 1.0. So the fastest rate at 250 °C moved over a hundredfold on 17 of 75 faces. Both searches share their potentials and their rules for sites, and can miss the same path. These are calculated steps on ideal slabs, and no forecast of whether or where a film grows, even where the methods agree. A rule that we built on such steps called 22 of 50 published cases of selective deposition rightly (44%), where always saying “no selectivity” gets 25."], "members": [{"member": "amorphous HfO₂ with 6.7 OH per nm²", "note": "It binds more strongly beyond a barrier to its entry.", "r²SCAN+rVV10": -0.6, "rev-vdW-DF2": -0.51, "optB88-vdW": -0.78, "HSE06-D3(BJ)": -0.69, "ωB97M-V": -0.69}, {"member": "bare Cu(111)", "r²SCAN+rVV10": -0.55, "rev-vdW-DF2": -0.47, "optB88-vdW": -0.68}, {"member": "bare W(110)", "r²SCAN+rVV10": -0.4, "rev-vdW-DF2": -0.32, "optB88-vdW": -0.5}]}, {"quantity": "the energy of the fastest reaction's top on the layer with one molecule missing, from the reactants, in eV", "methods_and_checks": ["Plane-wave PAW DFT on slabs in the DFT code. Learned potentials proposed the structures, r²SCAN+rVV10 converged them, and any other method is a single point on those. Energies have no zero-point terms. Each member has the fastest of its searched reactions, by transition-state theory at 250 °C and 10 Pa, so the sort can change along the series. A product can fall back until its by-product leaves, or until a further step uses it up, which is assumed to take a second. An H atom that splits off an arriving molecule on a metal is assumed not to return. The layer is one packing in a small periodic cell, on an ideal slab, and a missing molecule repeats in every cell. A real layer has a range of gaps, and boundaries and dirt, and can spread aside to make room. A co-reactant can also change it, as by hydrolysing a silane's remaining ligands. So these numbers don't say whether a real film grows. No barrier in a layer has been checked against a measurement. Forty cases on layers were searched again, from another seed and with twice the effort. In r²SCAN+rVV10, 76 bound states moved by 0.06 eV on average (5% of the binding), and three were lower by 0.2 to 0.9 eV. 126 reactions' tops moved by 0.15 eV (13% of their mean distance from the gas's level): 12 were lower by 0.2 to 1.3 eV, and 14 higher by 0.2 to 1.0. So the fastest rate at 250 °C moved over a hundredfold on 17 of 75 faces. Both searches share their potentials and their rules for sites, and can miss the same path. These are calculated steps on ideal slabs, and no forecast of whether or where a film grows, even where the methods agree. A rule that we built on such steps called 22 of 50 published cases of selective deposition rightly (44%), where always saying “no selectivity” gets 25."], "members": [{"member": "amorphous HfO₂ with 6.7 OH per nm²", "note": "O–H* + HfCl₄ → O–HfCl₃* + HCl. Its top is a constrained structure, and no saddle. The path was still rising at its top, so the true one may be higher, unless that rise was only the springs' strain. Somewhere on its path other bonds changed too, or an inhibitor was pushed up.", "r²SCAN+rVV10": -0.4, "rev-vdW-DF2": -0.01, "optB88-vdW": -0.27, "HSE06-D3(BJ)": -0.5, "ωB97M-V": -0.53}, {"member": "bare Cu(111)", "note": "No attack on the inhibitor was searched, since none of the usual sorts suits it and this precursor. The products of scission of its Hf–Cl bond didn't keep their bonds as DFT relaxed them."}, {"member": "bare W(110)", "note": "HfCl₄ → HfCl₃* + Cl*, where the product has changes beyond this equation (1 more Cl parted from the Hf). Its top is a constrained structure, and no saddle. Somewhere on its path other bonds changed too, or an inhibitor was pushed up.", "r²SCAN+rVV10": 0.78, "rev-vdW-DF2": 1.07, "optB88-vdW": 0.84}]}]}